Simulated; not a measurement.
{"formula": "Sr(AsF6)2", "space_group": "I-42d", "property": "orbital make-up of the electronic states", "method": {"name": "r²SCAN, with Löwdin's projections of the states", "program": "our DFT code", "known_error": "In our tests on 61 crystals, our DFT code and VASP agreed within 0.05 eV on a centre and 1 point on a share nine times in ten, but another choice of orbitals often changes a share by 10 to 60% of itself, and typically moves a centre by 0.1 eV, or by 0.3 for an early metal's d and 0.7 for a metal's p."}, "notes": ["Our DFT code projects the states on free atoms' orbitals, made orthogonal by Löwdin's method, and our own script averages over energy, so counts and shares are approximate.", "A shell's centre is the mean energy of the middle 80% of its filled states, over all its element's atoms, and its marks are the means around their 10% and 90% points. Its count includes its share of the bonds, so a formally empty shell has one too.", "What a shell has below the lowest energy that is counted, as in the 2s bands of N, O and F, is left out, so its count can be short.", "Energies are from the valence-band top, and states are counted down to −12 eV, or −17 for As 4s. A shell may have gaps between its marks, so its centre is a mean and needn't be a level. Weight in a distant band can pull a mark far out, and the centre too.", "The shares of the highest filled and the lowest empty state are means over any states that are degenerate with them. Those within 0.3 eV can differ, since a flatter band nearby can outweigh that state.", "The rest of the states lies in shells that aren't named, such as most elements' outer s, or in no orbital, as between the atoms. Most metals' empty p shells aren't projected on, so their neighbours' counts and shares take in part of that weight.", "The empty d shell of Sr is projected on for the shares, and not for the counts.", "The d shell of Sr is wide enough to take in part of the neighbours' states, so its weight in the filled states can be too high.", "The remaining notes are on the crystal's structure and ground state.", "The gap of a halide in r²SCAN is typically 25 to 35% too narrow, by our tests."], "values": {"filled_shells": {"As 4s": {"electrons_per_atom": 0.6, "centre_eV": -8.22, "lower_mark_eV": -8.3, "upper_mark_eV": -8.2}, "As 4p": {"electrons_per_atom": 0.9, "centre_eV": -4.45, "lower_mark_eV": -4.8, "upper_mark_eV": -3.8}, "F 2p": {"electrons_per_atom": 5.6, "centre_eV": -1.64, "lower_mark_eV": -4.6, "upper_mark_eV": -0.2}}, "shares_within_0.3_eV_of_the_valence_band_top_percent": {"F 2p": 99}, "shares_within_0.3_eV_of_the_conduction_band_bottom_percent": {"As 4s": 40, "F 2p": 35, "Sr 4d": 1, "the rest": 24}, "shares_of_the_highest_filled_state_percent": {"F 2p": 99}, "shares_of_the_lowest_empty_state_percent": {"As 4s": 37, "F 2p": 32, "Sr 4d": 1, "the rest": 30}}, "structure": {"cell": {"a": 7.994, "c": 16.248}, "sites": [["Sr", "4a", 0, 0, 0], ["As", "8c", 0, 0, 0.2202], ["F", "16e", 0.0506, 0.1398, 0.8601], ["F", "16e", 0.0553, 0.1456, 0.7087], ["F", "16e", 0.0756, 0.2075, 0.2169]], "relaxed_in": "r²SCAN", "starting_structure": "a guess, made by putting other elements into another crystal's structure, and relaxing or resizing it with learned potentials"}, "ground_state": {"method": "r²SCAN", "program": "our DFT code", "energy_above_hull_meV_per_atom": 0, "magnetic_order": "none"}, "run_times": {"this_property": ["Our DFT code, r²SCAN single point with density of states, 2 runs (30 atoms, 4×4×4 k-mesh, 8×8×8 k-mesh for the density of states): 69 to 72 s each on 16 vCPUs (AMD EPYC).", "Of these, the runs added for the analysis of the shells (methods run: r²SCAN) used 18 vCPU-minutes.", "Of these, the runs added for the analysis of the band edges (methods run: r²SCAN) used 19 vCPU-minutes.", "A calculation may also rest on runs that weren't added for it."]}}